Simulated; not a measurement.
{"formula": "Ag2PdF6", "space_group": "P-31m", "property": "orbital make-up of the electronic states", "method": {"name": "r²SCAN, with Löwdin's projections of the states", "program": "our DFT code", "known_error": "In our tests on 61 crystals, our DFT code and VASP agreed within 0.05 eV on a centre and 1 point on a share nine times in ten, but another choice of orbitals often changes a share by 10 to 60% of itself, and typically moves a centre by 0.1 eV, or by 0.3 for an early metal's d and 0.7 for a metal's p."}, "notes": ["Our DFT code projects the states on free atoms' orbitals, made orthogonal by Löwdin's method, and our own script averages over energy, so counts and shares are approximate.", "A shell's centre is the mean energy of the middle 80% of its filled states, over all its element's atoms, and its marks are the means around their 10% and 90% points. Its count includes its share of the bonds, so a formally empty shell has one too.", "What a shell has below the lowest energy that is counted, as in the 2s bands of N, O and F, is left out, so its count can be short.", "Energies are from the valence-band top, and states are counted down to −12 eV. A shell may have gaps between its marks, so its centre is a mean and needn't be a level. Weight in a distant band can pull a mark far out, and the centre too.", "The shares of the highest filled and the lowest empty state are means over any states that are degenerate with them. Those within 0.3 eV can differ, since a flatter band nearby can outweigh that state.", "The rest of the states lies in shells that aren't named, such as most elements' outer s, or in no orbital, as between the atoms. Most metals' empty p shells aren't projected on, so their neighbours' counts and shares take in part of that weight.", "The remaining notes are on the crystal's structure and ground state.", "r²SCAN puts Cu's and Ag's filled d levels too high, so such a compound's gap is typically 1 to 2 eV too narrow, and can close."], "values": {"filled_shells": {"Ag 4d": {"electrons_per_atom": 9.8, "centre_eV": -1.05, "lower_mark_eV": -3.1, "upper_mark_eV": -0.2}, "Pd 4d": {"electrons_per_atom": 7.7, "centre_eV": -3.56, "lower_mark_eV": -6.6, "upper_mark_eV": -0.8}, "F 2p": {"electrons_per_atom": 5.6, "centre_eV": -3.86, "lower_mark_eV": -5.9, "upper_mark_eV": -1.4}}, "shares_within_0.3_eV_of_the_valence_band_top_percent": {"Ag 4d": 71, "F 2p": 23, "Pd 4d": 4, "the rest": 2}, "shares_within_0.3_eV_of_the_conduction_band_bottom_percent": {"Pd 4d": 50, "F 2p": 35, "Ag 4d": 6, "the rest": 9}, "shares_of_the_highest_filled_state_percent": {"Ag 4d": 63, "F 2p": 28, "Pd 4d": 8, "the rest": 1}, "shares_of_the_lowest_empty_state_percent": {"Pd 4d": 51, "F 2p": 33, "Ag 4d": 5, "the rest": 11}}, "structure": {"cell": {"a": 5.489, "c": 4.889}, "sites": [["Ag", "2c", "1/3", "2/3", 0], ["Pd", "1b", 0, 0, 0.5], ["F", "6k", 0.2909, 0, 0.2701]], "relaxed_in": "r²SCAN", "starting_structure": "a guess, made by putting other elements into another crystal's structure, and relaxing or resizing it with learned potentials"}, "ground_state": {"method": "r²SCAN", "program": "our DFT code", "energy_above_hull_meV_per_atom": 0, "magnetic_order": "none"}, "notes_on_the_results": {"notes": ["The remaining notes are on the crystal's structure and ground state.", "The crystal's relaxation began in space group P-3 with 9 atoms in the primitive cell, and ended within 0.03 Å of the higher symmetry of space group P-31m."]}, "run_times": {"this_property": ["Our DFT code, r²SCAN single point with density of states (9 atoms, 180 k-points, 12×12×12 k-mesh for the density of states): 10 s on 16 vCPUs (AMD EPYC)."]}}